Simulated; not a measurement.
{"formula": "Ca2YNi6Zn9", "space_group": "P6/mmm", "property": "plasma frequency and Fermi velocity", "method": {"name": "r²SCAN", "program": "The DFT code and BoltzTraP2 26.3.1", "known_error": "In our tests on 28 metals, its plasma frequencies missed the measured ones by 13% in the median and were mostly too high, most of all in the magnets Fe and FeSn, at 1.7 and 2.6 times the measured."}, "notes": ["BoltzTraP2 interpolated the bands from 1104 irreducible k-points. The sums over the Fermi surface are at 300 K, without spin–orbit coupling. The plasma frequency is Drude's, unscreened. All electrons are taken to have one mean free path λ, which isn't calculated. Correlations that make electrons heavier are left out."], "structure": {"cell": {"a": 8.814, "c": 4.106}, "sites": [["Ca", "2c", "1/3", "2/3", 0], ["Y", "1b", 0, 0, 0.5], ["Ni", "6m", 0.1802, 0.3604, 0.5], ["Zn", "3g", 0.5, 0, 0.5], ["Zn", "6j", 0.2899, 0, 0]], "relaxed_in": "r²SCAN", "starting_structure": "a guess, made by putting other elements into another crystal's structure, and relaxing or resizing it with learned potentials"}, "values": {"plasma_frequency_eV": 4.2, "rms_fermi_velocity_1e5_m_per_s": 4.4, "resistivity_times_mean_free_path_1e-16_ohm_m2": 13.6, "lowest_plasma_frequency_eV": 3.23, "highest_plasma_frequency_eV": 5.65, "resistivity_times_mean_free_path_along_best_axis_1e-16_ohm_m2": 8.43, "resistivity_times_mean_free_path_along_worst_axis_1e-16_ohm_m2": 19.5}, "ground_state": {"method": "r²SCAN", "program": "dft", "energy_above_hull_meV_per_atom": 0, "magnetic_order": "none"}, "notes_on_the_results": {"notes": ["The plasma frequency is 3.23 eV in the ab plane and 5.65 along c, with a root mean square of 4.20. On their own k-mesh, these sums have 0.53 states per eV and atom at the Fermi level.", "The resistivity times λ is 19.5 × 10⁻¹⁶ Ω m² in the ab plane and 8.43 along c, with a harmonic mean of 13.6."]}, "run_times": {"this_property": ["r²SCAN single point with band energies, 10 runs (18 atoms, 250 k-points): from 10 s (bands at 36 k-points) to 62 s (bands at 192 k-points) on 16 vCPUs, summing to 7.3 min.", "BoltzTraP2, band interpolation and Boltzmann transport, 5 runs (18 atoms, 10 bands): from 4 s (36 irreducible k-points) to 13 s (1,104 irreducible k-points) on 4 vCPUs (AMD EPYC), summing to 38 s.", "Together these used 2.0 vCPU-hours."]}}